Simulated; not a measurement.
{"series": "Pairs of Sn on a site of Ga with a defect between the sites in wurtzite GaN, at the charge +1", "what_changes": "the partner", "about": "These values are gathered from the members' own records, and the series may have further members that aren't given here. A pair of members is compared in the methods that have both. The methods disagree on it if two put it in opposite orders, each by more than any stated margin, and it's otherwise too close to tell if one is within that margin. Signs are counted likewise. A percentage is null where the mean size is within the margin. Agreement between methods doesn't show that they're right.", "quantities": [{"quantity": "the relaxation volume with the Fermi level tied to the conduction band's edge, in Å³", "methods_and_checks": ["Plane-wave PAW DFT, from supercells' stresses, with each method on its own lattice. Against measurements, and as a share of their mean size, HSE06 missed the volumes of 12 dopants in Si, Ge, GaAs and diamond by 20% on average, the pressure shifts of 16 levels in Si, Ge, GaAs and InP by 19%, and the traceless dipoles of 6 defects in Si and diamond by 26%, with every clear sign right. Most of those levels' shifts are largely the band's own. No other host was checked, and so no oxide or nitride."], "members": [{"member": "an interstitial F", "HSE06": 23.3, "DD-r²SCAN": 22.9, "r²SCAN": 23.3}, {"member": "an interstitial N", "HSE06": 23.9, "DD-r²SCAN": 23.6, "r²SCAN": 24.1}], "agreement": {"margin": 0.7, "all methods": {"on_each_member's_sign": {"agree": 2, "disagree": 0}, "on_each_pair's_order": {"agree": 0, "disagree": 0, "too_close_to_tell": 1}}, "DD-r²SCAN against HSE06": {"on_each_member's_sign": {"agree": 2, "disagree": 0}, "on_each_pair's_order": {"agree": 0, "disagree": 0, "too_close_to_tell": 1}, "mean_difference": -0.35, "mean_absolute_difference_as_percent_of_the_mean_size": 1.5, "mean_absolute_difference_in_changes_between_members_as_percent_of_their_mean_size": null}, "r²SCAN against HSE06": {"on_each_member's_sign": {"agree": 2, "disagree": 0}, "on_each_pair's_order": {"agree": 0, "disagree": 0, "too_close_to_tell": 1}, "mean_difference": 0.1, "mean_absolute_difference_as_percent_of_the_mean_size": 0.4, "mean_absolute_difference_in_changes_between_members_as_percent_of_their_mean_size": null}}}]}